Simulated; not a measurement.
{"series": "Adsorption of the hydrides of Ge, As, Se and Br on Ge(100)-(2×1), with one Cl on each dimer atom", "what_changes": "the element", "about": "These values are gathered from the members' own records, and the series may have further members that aren't given here. A pair of members is compared in the methods that have both. The methods disagree on it if two put it in opposite orders, each by more than any stated margin, and it's otherwise too close to tell if one is within that margin. Signs are counted likewise. A percentage is null where the mean size is within the margin. Agreement between methods doesn't show that they're right.", "quantities": [{"quantity": "adsorption energy, in eV", "methods_and_checks": ["Plane-wave PAW DFT, with one adsorbate in a periodic slab's cell. A learned potential proposed the poses, r²SCAN+rVV10 relaxed the best, and the other functionals took its lowest structure, which they relaxed again on metals and left as it was elsewhere, so another form may be lower in them. Each value is for the lowest structure found in which the adsorbate stays whole, counted from the clean slab and the free adsorbate, and is negative for binding. A member that reacted in every start, or in effect in its lowest structure, is missing. Reactions weren't searched for and no barrier was calculated, so a member with no remark on a lower product may be only metastable too. Members can also differ in their cell, as each one's coverage shows, and unlike surfaces in their slab's thickness and in how fully they're ended."], "members": [{"member": "GeH4", "note": "0.8 per nm²; no bond to the surface; its class is unchecked against measurements", "r²SCAN+rVV10": -0.14, "rev-vdW-DF2": -0.12, "RPBE-D3": -0.14, "HSE06-D3": -0.19, "ωB97M-V": -0.16}, {"member": "AsH3", "note": "0.8 per nm²; no bond to the surface; its class is unchecked against measurements", "r²SCAN+rVV10": -0.16, "rev-vdW-DF2": -0.14, "RPBE-D3": -0.15, "HSE06-D3": -0.2, "ωB97M-V": -0.17}, {"member": "HBr", "note": "0.8 per nm²; no bond to the surface; its class is unchecked against measurements", "r²SCAN+rVV10": -0.17, "rev-vdW-DF2": -0.14, "RPBE-D3": -0.16, "HSE06-D3": -0.19, "ωB97M-V": -0.17}], "agreement": {"margin": 0.05, "all methods": {"on_each_member's_sign": {"agree": 3, "disagree": 0}, "on_each_pair's_order": {"agree": 0, "disagree": 0, "too_close_to_tell": 3}}, "rev-vdW-DF2 against r²SCAN+rVV10": {"on_each_member's_sign": {"agree": 3, "disagree": 0}, "on_each_pair's_order": {"agree": 0, "disagree": 0, "too_close_to_tell": 3}, "mean_difference": 0.0233, "mean_absolute_difference_as_percent_of_the_mean_size": 14.9, "mean_absolute_difference_in_changes_between_members_as_percent_of_their_mean_size": null}, "RPBE-D3 against r²SCAN+rVV10": {"on_each_member's_sign": {"agree": 3, "disagree": 0}, "on_each_pair's_order": {"agree": 0, "disagree": 0, "too_close_to_tell": 3}, "mean_difference": 0.00667, "mean_absolute_difference_as_percent_of_the_mean_size": 4.3, "mean_absolute_difference_in_changes_between_members_as_percent_of_their_mean_size": null}, "HSE06-D3 against r²SCAN+rVV10": {"on_each_member's_sign": {"agree": 3, "disagree": 0}, "on_each_pair's_order": {"agree": 0, "disagree": 0, "too_close_to_tell": 3}, "mean_difference": -0.0367, "mean_absolute_difference_as_percent_of_the_mean_size": 23.4, "mean_absolute_difference_in_changes_between_members_as_percent_of_their_mean_size": null}, "ωB97M-V against r²SCAN+rVV10": {"on_each_member's_sign": {"agree": 3, "disagree": 0}, "on_each_pair's_order": {"agree": 0, "disagree": 0, "too_close_to_tell": 3}, "mean_difference": -0.01, "mean_absolute_difference_as_percent_of_the_mean_size": 6.4, "mean_absolute_difference_in_changes_between_members_as_percent_of_their_mean_size": null}}}]}